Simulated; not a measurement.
{"material": "Ia-3 Sc₂O₃(110) on Fd-3m Si(110)", "family": "junctions of semiconductors and insulators", "design": {"substrate": "Si", "film": "Sc2O3", "fit": 1}, "method": "One abrupt interface between two stoichiometric slabs in vacuum, at 0 K, with the film strained to the substrate. Indices are on the axes of each space group's standard setting. Each crystal was relaxed beforehand in r²SCAN+rVV10 in VASP. The learned potential PET-MAD ranked its faces and endings, and with D3 chose the arrangement, and but for magnetic metals and some other magnets set the film's thinning and inner displacements and each slab's far face, which DFT holds as they are. r²SCAN+rVV10 in our DFT code (PAW, 480 eV, dipole correction) relaxed up to 6 Å on each side of the interface, and the same atoms of each slab alone, for up to three pairs of endings. The values are those of the pair with the highest work of separation less the cost of its two cuts, which is the potential's less what the bare slabs gain in DFT. Band edges are those of the unstrained bulk crystals in HSE06, plus any spin–orbit shift from r²SCAN in VASP, lined up by the atoms' potentials in each slab's middle, and followed to the interface along any field there.", "check_against_measurements": {"summary": "The valence offsets were compared with published measurements on 103 pairs, whatever face was measured, and the conduction offsets on 40, many of them derived from measured gaps. They were 0.91 and 0.93 eV off (root mean square). Half of the valence offsets were within 0.38 eV, but 19 missed by over 1 eV, and the worst by 3.9 eV. Sorted afterwards, those with a face that is said to be made neutral by a partly filled plane, or with a warning of a field, did no better than predicting no change, and those with a gap of over 6 eV were about 1.2 eV off. The work and the dipole are unchecked. About a fifth of the library was added after this comparison: most of its magnets, ordered alloys and semimetals, every crystal of over 24 atoms, and those with Pr, Nd or a noble gas.", "properties": {"valence offset": {"bar": "missed, with a mean error in a change of 0.92 eV, against a bar of 0.35 and 1.76 for predicting no change", "least_change_taken_as_resolved": "0.95 eV"}, "conduction offset": {"bar": "missed, with a mean error in a change of 0.70 eV, against a bar of 0.35 and 1.42 for predicting no change", "least_change_taken_as_resolved": "0.95 eV"}}}, "known_limit": "Our DFT code often warns that a k-mesh, which is shifted off Γ, lacks the crystal's symmetry. For 107 bulk crystals with that warning, the HSE06 gaps were within 0.1 eV of VASP's. Its effect on the slabs is untested.", "warnings": ["Only those faces of Sc₂O₃ that have small cells were tried, so it may have one of lower energy.", "Nothing tests how far the two crystals would react in time, or whether this interface could be grown. Other faces, endings or oxygen contents can give very different values."], "caution": "Some of these results are doubtful; see the notes after them.", "substrate": {"formula": "Si", "space_group": "Fd-3m", "lattice_lengths_A": [5.431, 5.431, 5.431], "face": "(110)", "cells_in_the_ending": 1, "outer_planes_before_relaxing": "Si₂, Si₂ at 1.9 Å", "hse06_gap_eV": 1.12, "r2scan_rvv10_gap_without_spin_orbit_coupling_eV": 0.72, "spin_orbit_coupling_included": false, "bare_ionisation_energy_eV": 5.51, "bare_electron_affinity_eV": 4.39}, "film": {"formula": "Sc2O3", "space_group": "Ia-3", "lattice_lengths_A": [9.841, 9.841, 9.841], "face": "(110)", "cells_in_the_ending": 1, "outer_planes_before_relaxing": "ScO₃, Sc₃O₂ at 0.4 Å, O at 0.6 Å, Sc₃O₃ at 2.0 Å", "on_the_relaxed_bare_face": "each element's outermost atom lies at a depth of 0.0 Å for O and 0.2 Å for Sc", "note": "The lattice lengths are the unstrained crystal's, and the bare levels the strained film's.", "hse06_gap_eV": 5.69, "r2scan_rvv10_gap_without_spin_orbit_coupling_eV": 4.42, "spin_orbit_coupling_included": false, "bare_ionisation_energy_eV": 6.71, "bare_electron_affinity_eV": 1.02}, "fit": "2 cells of Sc₂O₃(110) on 6 of Si(110), with [001] along [1-1-1], in 125.1 Å² and 396 atoms; the film is strained by −4.4% and −4.4% in the plane and +4.2% along its normal", "values": {"valence_offset_eV": -3.78, "conduction_offset_eV": 0.79, "work_of_separation_J_per_m2": 1.26, "shortest_distance_across_A": 1.7, "interface_dipole_eV": -2.59, "alignment": "straddling (type I), with the lower conduction edge in Si and the higher valence edge in Si"}, "standard_errors": {}, "definitions": {"valence_offset_eV": "The film's valence edge less the substrate's.", "conduction_offset_eV": "The film's conduction edge less the substrate's.", "work_of_separation_J_per_m2": "The energy to part the interface into two relaxed slabs, with the film still strained.", "shortest_distance_across_A": "The shortest distance between an atom of the substrate and one of the film.", "interface_dipole_eV": "How far joining raises the film's levels against the substrate's, from where a common vacuum level puts them."}, "search": ["the learned potential PET-MAD, with D3's dispersion, relaxed 32 placings of 2 pairs of endings, and has a work of separation of 1.39 J/m² for this one", "Si ends, before relaxing and in one cell of its face, in Si₂, Si₂ at 1.9 Å", "Sc₂O₃ ends, before relaxing and in one cell of its face, in ScO₃, Sc₃O₂ at 0.4 Å, O at 0.6 Å, Sc₃O₃ at 2.0 Å", "the far face of Si, away from the interface, is capped with hydrogen, which the count of atoms includes"], "other_endings": ["in the same DFT with Sc₂O₃ ending in Sc₃O₃, ScO₃ at 0.4 Å, ScO₃ at 1.8 Å, Sc₃O₂ at 2.1 Å, which ranks 0.11 J/m² behind: valence offset −3.33 eV, conduction offset +1.24 eV, dipole −2.39 eV and work of separation 1.16 J/m², with a bare ionisation energy of 6.45 eV for Sc₂O₃ and O–Si nearest across (its joined cell's furthest atom, of O, moved 1.16 Å; less sure, for states deep in a bare slab's gap)"], "bonding": "shortest distance across 1.70 Å (O–Si, the film's atom first); contacts within 1.17 times their covalent radii and 0.7 Å of both atoms' shortest: O–Si 4.0 per nm² at 1.70–1.75 Å, Sc–Si 6.4 per nm² at 2.64–3.26 Å", "structure": {"cell_A": [[7.681, 5.431, 0.0], [-7.681, 10.862, 0.0], [0.0, 0.0, 60.48]], "symbols": "Si Si Si Si Si Si Si Si Si Si Si Si Si Si Si Si Si Si Si Si Si Si Si Si H H Si Si Si Si Si Si Si Si Si Si Si Si Si Si Si Si Si Si Si Si Si Si Si Si H H Si Si Si Si Si Si Si Si Si Si Si Si Si Si Si Si Si Si Si Si Si Si Si Si H H Si Si Si Si Si Si Si Si Si Si Si Si Si Si Si Si Si Si Si Si Si Si Si Si H H Si Si Si Si Si Si Si Si Si Si Si Si Si Si Si Si Si Si Si Si Si Si Si Si H H Si Si Si Si Si Si Si Si Si Si Si Si Si Si Si Si Si Si Si Si Si Si Si Si H H Sc O O O Sc Sc O O O Sc O Sc O O Sc Sc O Sc O O Sc O O O Sc Sc O O O Sc O Sc O O Sc Sc O Sc O O Sc O O O Sc Sc O O O Sc O Sc O O Sc Sc O Sc O O Sc O O O Sc Sc O O O Sc O Sc O O Sc Sc O Sc O O Sc O O O Sc Sc O O O Sc O Sc O O Sc Sc O Sc O O Sc O O O Sc Sc O O O Sc O Sc O O Sc Sc O Sc O O Sc O O O Sc Sc O O O Sc O Sc O O Sc Sc O Sc O O Sc O O O Sc Sc O O O Sc O Sc O O Sc Sc O Sc O O Sc O O O Sc Sc O O O Sc O Sc O O Sc Sc O Sc O O Sc O O O Sc Sc O O O Sc O Sc O O Sc Sc O Sc O O Sc O O O Sc Sc O O O Sc O Sc O O Sc Sc O Sc O O Sc O O O Sc Sc O O O Sc O Sc O O Sc Sc O Sc O O", "substrate_atoms": 156, "positions_from_the_learned_potential_A": [[-3.83, 6.79, 9.09], [-1.91, 5.45, 9.08], [-1.91, 9.51, 10.98], [-3.83, 8.15, 10.98], [-3.84, 6.79, 12.9], [-1.92, 5.44, 12.9], [-1.92, 9.5, 14.81], [-3.84, 8.15, 14.81], [-3.84, 6.79, 16.73], [-1.92, 5.43, 16.73], [-1.92, 9.5, 18.65], [-3.84, 8.15, 18.65], [-3.84, 6.79, 20.57], [-1.92, 5.43, 20.57], [-1.92, 9.5, 22.49], [-3.84, 8.15, 22.49], [-3.84, 6.79, 24.41], [-1.92, 5.43, 24.41], [-1.91, 9.47, 26.26], [-3.84, 8.13, 26.36], [-3.81, 6.79, 28.31], [-1.86, 5.49, 28.17], [-1.84, 9.65, 30.03], [-3.63, 8.15, 30.24], [-3.83, 7.65, 7.87], [-1.91, 4.58, 7.87], [-3.83, 12.22, 9.09], [-1.91, 10.88, 9.08], [-1.91, 14.94, 10.98], [3.85, 2.72, 10.98], [-3.84, 12.22, 12.9], [-1.92, 10.87, 12.9], [-1.92, 14.94, 14.81], [-3.84, 13.58, 14.81], [-3.84, 12.22, 16.73], [-1.92, 10.86, 16.73], [5.76, 4.07, 18.65], [3.84, 2.72, 18.65], [-3.84, 12.22, 20.57], [-1.92, 10.86, 20.57], [-1.92, 14.94, 22.49], [3.84, 2.72, 22.49], [-3.84, 12.22, 24.41], [-1.92, 10.86, 24.41], [5.74, 4.09, 26.4], [3.81, 2.72, 26.29], [-3.89, 12.11, 28.1], [-1.95, 10.86, 28.1], [5.44, 4.05, 30.36], [3.7, 2.61, 29.91], [-3.83, 13.09, 7.87], [-1.91, 10.01, 7.87], [0.01, 1.35, 9.09], [-5.75, 10.88, 9.08], [1.93, 4.08, 10.98], [0.01, 2.72, 10.98], [0.0, 1.36, 12.9], [-5.76, 10.87, 12.9], [1.92, 4.07, 14.81], [0.0, 2.72, 14.81], [0.0, 1.36, 16.73], [-5.76, 10.86, 16.73], [1.92, 4.07, 18.65], [0.0, 2.72, 18.65], [-0.0, 1.36, 20.57], [-5.76, 10.86, 20.57], [1.92, 4.07, 22.49], [0.0, 2.72, 22.49], [0.0, 1.36, 24.41], [-5.76, 10.86, 24.41], [1.91, 4.07, 26.32], [0.0, 2.68, 26.36], [-0.0, 1.33, 28.32], [-5.81, 10.77, 28.32], [1.96, 4.15, 30.18], [0.2, 2.61, 30.25], [0.01, 2.22, 7.87], [-5.75, 10.01, 7.87], [0.01, 6.79, 9.09], [1.93, 5.45, 9.08], [1.93, 9.51, 10.98], [0.01, 8.15, 10.98], [0.0, 6.79, 12.9], [1.92, 5.44, 12.9], [1.92, 9.5, 14.81], [0.0, 8.15, 14.81], [-0.0, 6.79, 16.73], [1.92, 5.43, 16.73], [1.92, 9.5, 18.65], [0.0, 8.15, 18.65], [-0.0, 6.79, 20.57], [1.92, 5.43, 20.57], [1.92, 9.5, 22.49], [0.0, 8.15, 22.49], [0.0, 6.79, 24.41], [1.92, 5.43, 24.41], [1.93, 9.57, 26.37], [0.04, 8.18, 26.28], [0.07, 6.81, 28.14], [1.93, 5.42, 28.23], [1.93, 9.35, 29.95], [-0.05, 8.13, 30.03], [0.01, 7.65, 7.87], [1.93, 4.58, 7.87], [0.01, 12.22, 9.09], [1.93, 10.88, 9.08], [-5.75, 9.51, 10.98], [0.01, 13.59, 10.98], [0.0, 12.22, 12.9], [1.92, 10.87, 12.9], [-5.76, 9.5, 14.81], [-0.0, 13.58, 14.81], [-0.0, 12.22, 16.73], [1.92, 10.86, 16.73], [-5.76, 9.5, 18.65], [-0.0, 13.58, 18.65], [-0.0, 12.22, 20.57], [1.92, 10.86, 20.57], [-5.76, 9.5, 22.49], [0.0, 13.58, 22.49], [0.0, 12.22, 24.41], [1.92, 10.86, 24.41], [-5.78, 9.47, 26.35], [-0.03, 13.57, 26.38], [-0.1, 12.28, 28.37], [1.88, 10.97, 28.3], [-5.78, 9.3, 30.26], [-0.23, 13.58, 30.44], [0.01, 13.09, 7.87], [1.93, 10.01, 7.87], [3.85, 6.79, 9.09], [5.77, 5.45, 9.08], [-1.91, 4.08, 10.98], [3.85, 8.15, 10.98], [3.84, 6.79, 12.9], [5.76, 5.44, 12.9], [-1.92, 4.07, 14.81], [3.84, 8.15, 14.81], [3.84, 6.79, 16.73], [5.76, 5.43, 16.73], [-1.92, 4.07, 18.65], [3.84, 8.15, 18.65], [3.84, 6.79, 20.57], [5.76, 5.43, 20.57], [-1.92, 4.07, 22.49], [3.84, 8.15, 22.49], [3.84, 6.79, 24.41], [5.76, 5.43, 24.41], [-1.91, 4.05, 26.32], [3.83, 8.16, 26.33], [3.84, 6.78, 28.24], [5.74, 5.43, 28.4], [-1.61, 4.15, 30.06], [3.98, 8.37, 29.91], [3.85, 7.65, 7.87], [5.77, 4.58, 7.87], [-0.37, 13.84, 52.48], [3.35, 9.75, 52.61], [-1.93, 10.38, 52.49], [-2.28, 14.44, 52.54], [5.74, 5.6, 52.27], [1.85, 10.93, 52.25], [-3.89, 8.6, 52.18], [0.03, 15.72, 52.23], [1.34, 12.82, 52.45], [3.75, 7.9, 52.05], [0.65, 10.17, 50.91], [-3.03, 13.39, 50.99], [-0.96, 12.9, 50.81], [-5.42, 10.1, 50.64], [-1.27, 10.81, 50.61], [-5.13, 8.1, 50.71], [2.85, 11.5, 50.58], [0.49, 8.21, 50.3], [6.12, 6.02, 50.32], [-3.2, 11.43, 50.29], [1.48, 10.99, 49.05], [-3.95, 8.64, 48.97], [-2.61, 14.05, 48.96], [1.37, 13.05, 48.94], [-0.64, 13.29, 48.78], [3.27, 7.89, 48.8], [-0.2, 15.26, 48.66], [-0.55, 11.2, 48.66], [1.58, 9.02, 48.64], [5.54, 5.18, 48.52], [4.41, 8.77, 47.34], [-5.06, 7.89, 47.28], [2.41, 11.22, 47.24], [-1.17, 9.04, 47.07], [0.63, 8.08, 47.01], [-3.21, 13.51, 47.01], [-5.26, 9.84, 46.94], [-1.37, 11.0, 46.73], [-1.16, 13.09, 46.77], [4.53, 4.68, 46.68], [3.38, 8.25, 45.47], [-0.31, 15.3, 45.35], [1.83, 13.12, 45.32], [1.46, 9.04, 45.32], [1.9, 11.02, 45.19], [5.67, 5.54, 45.19], [-0.12, 11.26, 45.07], [3.85, 10.25, 45.06], [-2.49, 10.22, 45.04], [-0.21, 13.34, 44.92], [-3.2, 7.46, 43.71], [-6.89, 10.66, 43.65], [2.83, 7.44, 43.62], [-1.59, 12.81, 43.45], [-5.13, 8.08, 43.38], [-1.29, 10.8, 43.38], [-0.99, 8.79, 43.32], [-3.37, 5.5, 43.11], [2.27, 11.44, 43.14], [0.61, 14.13, 43.05], [5.31, 5.54, 41.85], [-0.1, 11.38, 41.72], [1.24, 8.63, 41.7], [-2.47, 10.33, 41.69], [3.2, 7.86, 41.57], [-0.57, 13.35, 41.57], [3.64, 9.84, 41.44], [-4.41, 8.48, 41.44], [-2.27, 14.45, 41.41], [1.71, 10.62, 41.29], [0.57, 14.2, 40.09], [-1.21, 10.6, 40.03], [6.25, 5.79, 39.99], [2.67, 11.75, 39.83], [-3.21, 13.51, 39.76], [0.63, 8.08, 39.76], [-1.42, 12.56, 39.69], [-5.21, 8.28, 39.49], [2.68, 7.66, 39.52], [0.69, 10.11, 39.43], [-0.46, 13.68, 38.22], [3.53, 9.86, 38.1], [-2.01, 10.4, 38.08], [-2.38, 14.47, 38.07], [5.74, 5.59, 37.95], [1.83, 10.97, 37.95], [-3.96, 8.55, 37.82], [0.01, 15.68, 37.81], [1.35, 12.93, 37.79], [3.63, 7.91, 37.67], [0.63, 10.17, 36.49], [-3.05, 13.4, 36.44], [-1.0, 12.91, 36.36], [-5.41, 10.1, 36.18], [-1.28, 10.82, 36.19], [-5.14, 8.09, 36.19], [2.88, 11.52, 36.08], [0.45, 8.22, 35.91], [6.1, 5.97, 35.87], [-3.21, 11.43, 35.84], [1.46, 10.98, 34.66], [-4.07, 8.7, 34.24], [-2.55, 13.98, 34.37], [1.34, 13.08, 34.58], [-0.61, 13.3, 34.35], [3.21, 7.84, 34.3], [-0.15, 15.3, 34.1], [-0.56, 11.25, 34.26], [1.54, 9.03, 34.23], [5.56, 5.11, 34.0], [4.34, 8.86, 33.03], [-5.34, 7.88, 32.81], [2.31, 11.32, 32.85], [-1.21, 9.04, 32.8], [0.6, 8.08, 32.69], [-3.49, 5.34, 32.49], [-5.76, 9.83, 31.89], [-1.35, 10.93, 32.37], [-0.34, 12.85, 31.99], [4.86, 4.41, 31.95], [-0.37, 5.69, 52.48], [-4.33, 12.47, 52.61], [5.75, 7.66, 52.49], [-2.28, 6.29, 52.54], [-1.94, 8.32, 52.27], [1.85, 2.79, 52.25], [3.79, 5.88, 52.18], [0.03, 7.57, 52.23], [1.34, 4.67, 52.45], [-3.93, 10.62, 52.05], [0.65, 2.02, 50.91], [-3.03, 5.24, 50.99], [-0.96, 4.75, 50.81], [2.26, 7.39, 50.64], [-1.27, 2.66, 50.61], [2.55, 5.39, 50.71], [2.85, 3.35, 50.58], [-7.19, 10.92, 50.3], [-1.56, 8.74, 50.32], [4.48, 8.71, 50.29], [1.48, 2.84, 49.05], [3.73, 5.93, 48.97], [-2.61, 5.91, 48.96], [1.37, 4.9, 48.94], [-0.64, 5.15, 48.78], [-4.41, 10.61, 48.8], [-0.2, 7.12, 48.66], [-0.55, 3.05, 48.66], [-6.1, 11.73, 48.64], [-2.14, 7.89, 48.52], [-3.27, 11.49, 47.34], [2.63, 5.17, 47.28], [2.41, 3.08, 47.24], [6.51, 6.32, 47.07], [-7.05, 10.8, 47.01], [-3.21, 5.37, 47.01], [2.42, 7.13, 46.94], [-1.37, 2.85, 46.73], [-1.16, 4.94, 46.77], [-3.15, 7.39, 46.68], [-4.3, 10.97, 45.47], [-0.31, 7.15, 45.35], [1.83, 4.97, 45.32], [-6.22, 11.75, 45.32], [1.9, 2.87, 45.19], [-2.01, 8.25, 45.19], [-0.12, 3.12, 45.07], [-3.83, 12.97, 45.06], [5.19, 7.5, 45.04], [-0.21, 5.19, 44.92], [4.48, 4.75, 43.71], [0.79, 7.94, 43.65], [-4.85, 10.16, 43.62], [-1.59, 4.66, 43.45], [2.55, 5.37, 43.38], [-1.29, 2.65, 43.38], [6.69, 6.07, 43.32], [-3.37, 13.65, 43.11], [2.27, 3.29, 43.14], [0.61, 5.98, 43.05], [-2.37, 8.26, 41.85], [-0.1, 3.23, 41.72], [-6.44, 11.34, 41.7], [5.21, 7.62, 41.69], [-4.48, 10.58, 41.57], [-0.57, 5.2, 41.57], [-4.04, 12.56, 41.44], [3.27, 5.77, 41.44], [-2.27, 6.3, 41.41], [1.71, 2.48, 41.29], [0.57, 6.05, 40.09], [-1.21, 2.45, 40.03], [-1.43, 8.51, 39.99], [2.67, 3.61, 39.83], [-3.21, 5.37, 39.76], [-7.05, 10.8, 39.76], [-1.42, 4.41, 39.69], [2.47, 5.57, 39.49], [-5.0, 10.37, 39.52], [0.69, 1.96, 39.43], [-0.46, 5.54, 38.22], [-4.16, 12.58, 38.1], [5.67, 7.68, 38.08], [-2.38, 6.32, 38.07], [-1.94, 8.3, 37.95], [1.83, 2.82, 37.95], [3.72, 5.83, 37.82], [0.01, 7.54, 37.81], [1.35, 4.79, 37.79], [-4.05, 10.62, 37.67], [0.62, 2.02, 36.45], [-3.09, 5.2, 36.44], [-1.04, 4.74, 36.34], [2.24, 7.36, 36.19], [-1.34, 2.61, 36.15], [2.56, 5.37, 36.16], [2.86, 3.36, 36.08], [-7.22, 10.92, 35.89], [-1.65, 8.74, 35.89], [4.44, 8.68, 35.83], [1.45, 2.88, 34.68], [3.76, 5.84, 34.41], [-2.63, 5.92, 34.26], [1.32, 4.94, 34.49], [-0.67, 5.17, 34.43], [-4.33, 10.69, 34.4], [-0.26, 7.12, 34.27], [-0.6, 3.13, 34.16], [-6.05, 11.74, 34.17], [-2.19, 7.95, 34.08], [-3.16, 11.43, 32.94], [2.6, 5.15, 32.77], [2.46, 3.1, 32.99], [6.39, 6.33, 32.67], [-7.11, 11.19, 32.59], [-3.48, 13.36, 32.57], [2.24, 7.04, 32.59], [-1.59, 2.8, 32.43], [-1.62, 4.86, 31.6], [-3.54, 7.4, 31.76]], "relaxed_positions_A": [[-3.83, 6.79, 9.09], [-1.91, 5.45, 9.08], [-1.91, 9.51, 10.98], [-3.83, 8.15, 10.98], [-3.84, 6.79, 12.9], [-1.92, 5.44, 12.9], [-1.92, 9.5, 14.81], [-3.84, 8.15, 14.81], [-3.84, 6.79, 16.73], [-1.92, 5.43, 16.73], [-1.92, 9.5, 18.65], [-3.84, 8.15, 18.65], [-3.84, 6.79, 20.57], [-1.92, 5.43, 20.57], [-1.92, 9.5, 22.49], [-3.84, 8.15, 22.49], [-3.84, 6.79, 24.41], [-1.92, 5.43, 24.41], [-1.91, 9.5, 26.27], [-3.83, 8.15, 26.36], [-3.82, 6.8, 28.33], [-1.87, 5.5, 28.16], [-1.78, 9.63, 30.03], [-3.6, 8.17, 30.26], [-3.83, 7.65, 7.87], [-1.91, 4.58, 7.87], [-3.83, 12.22, 9.09], [-1.91, 10.88, 9.08], [-1.91, 14.94, 10.98], [3.85, 2.72, 10.98], [-3.84, 12.22, 12.9], [-1.92, 10.87, 12.9], [-1.92, 14.94, 14.81], [-3.84, 13.58, 14.81], [-3.84, 12.22, 16.73], [-1.92, 10.86, 16.73], [5.76, 4.07, 18.65], [3.84, 2.72, 18.65], [-3.84, 12.22, 20.57], [-1.92, 10.86, 20.57], [-1.92, 14.94, 22.49], [3.84, 2.72, 22.49], [-3.84, 12.22, 24.41], [-1.92, 10.86, 24.41], [5.74, 4.08, 26.41], [3.81, 2.71, 26.3], [-3.88, 12.13, 28.12], [-1.93, 10.88, 28.12], [5.39, 4.07, 30.34], [3.64, 2.57, 29.97], [-3.83, 13.09, 7.87], [-1.91, 10.01, 7.87], [0.01, 1.35, 9.09], [-5.75, 10.88, 9.08], [1.93, 4.08, 10.98], [0.01, 2.72, 10.98], [0.0, 1.36, 12.9], [-5.76, 10.87, 12.9], [1.92, 4.07, 14.81], [0.0, 2.72, 14.81], [0.0, 1.36, 16.73], [-5.76, 10.86, 16.73], [1.92, 4.07, 18.65], [0.0, 2.72, 18.65], [0.0, 1.36, 20.57], [-5.76, 10.86, 20.57], [1.92, 4.07, 22.49], [0.0, 2.72, 22.49], [0.0, 1.36, 24.41], [-5.76, 10.86, 24.41], [1.91, 4.07, 26.31], [0.02, 2.67, 26.37], [0.02, 1.33, 28.33], [-5.78, 10.75, 28.32], [1.97, 4.22, 30.17], [0.24, 2.63, 30.26], [0.01, 2.22, 7.87], [-5.75, 10.01, 7.87], [0.01, 6.79, 9.09], [1.93, 5.45, 9.08], [1.93, 9.51, 10.98], [0.01, 8.15, 10.98], [0.0, 6.79, 12.9], [1.92, 5.44, 12.9], [1.92, 9.5, 14.81], [0.0, 8.15, 14.81], [0.0, 6.79, 16.73], [1.92, 5.43, 16.73], [1.92, 9.5, 18.65], [0.0, 8.15, 18.65], [0.0, 6.79, 20.57], [1.92, 5.43, 20.57], [1.92, 9.5, 22.49], [0.0, 8.15, 22.49], [0.0, 6.79, 24.41], [1.92, 5.43, 24.41], [1.92, 9.58, 26.39], [0.03, 8.19, 26.27], [0.07, 6.82, 28.14], [1.92, 5.43, 28.2], [1.91, 9.57, 30.29], [0.02, 8.14, 30.0], [0.01, 7.65, 7.87], [1.93, 4.58, 7.87], [0.01, 12.22, 9.09], [1.93, 10.88, 9.08], [-5.75, 9.51, 10.98], [0.01, 13.59, 10.98], [0.0, 12.22, 12.9], [1.92, 10.87, 12.9], [-5.76, 9.5, 14.81], [0.0, 13.58, 14.81], [0.0, 12.22, 16.73], [1.92, 10.86, 16.73], [-5.76, 9.5, 18.65], [0.0, 13.58, 18.65], [0.0, 12.22, 20.57], [1.92, 10.86, 20.57], [-5.76, 9.5, 22.49], [0.0, 13.58, 22.49], [0.0, 12.22, 24.41], [1.92, 10.86, 24.41], [-5.78, 9.46, 26.35], [-0.03, 13.57, 26.38], [-0.08, 12.29, 28.4], [1.9, 10.93, 28.36], [-5.74, 9.31, 30.31], [-0.24, 13.64, 30.48], [0.01, 13.09, 7.87], [1.93, 10.01, 7.87], [3.85, 6.79, 9.09], [5.77, 5.45, 9.08], [-1.91, 4.08, 10.98], [3.85, 8.15, 10.98], [3.84, 6.79, 12.9], [5.76, 5.44, 12.9], [-1.92, 4.07, 14.81], [3.84, 8.15, 14.81], [3.84, 6.79, 16.73], [5.76, 5.43, 16.73], [-1.92, 4.07, 18.65], [3.84, 8.15, 18.65], [3.84, 6.79, 20.57], [5.76, 5.43, 20.57], [-1.92, 4.07, 22.49], [3.84, 8.15, 22.49], [3.84, 6.79, 24.41], [5.76, 5.43, 24.41], [-1.9, 4.05, 26.32], [3.83, 8.19, 26.32], [3.84, 6.79, 28.22], [5.75, 5.45, 28.4], [-1.63, 4.13, 30.05], [3.89, 8.51, 29.78], [3.85, 7.65, 7.87], [5.77, 4.58, 7.87], [-0.37, 13.87, 52.46], [3.35, 9.78, 52.6], [-1.93, 10.41, 52.47], [-2.28, 14.47, 52.52], [5.73, 5.63, 52.26], [1.85, 10.96, 52.24], [-3.89, 8.63, 52.17], [0.03, 15.74, 52.21], [1.33, 12.85, 52.43], [3.74, 7.93, 52.03], [0.65, 10.2, 50.9], [-3.04, 13.42, 50.98], [-0.96, 12.93, 50.79], [-5.42, 10.13, 50.63], [-1.27, 10.84, 50.6], [-5.13, 8.13, 50.7], [2.85, 11.53, 50.56], [0.48, 8.24, 50.28], [6.12, 6.05, 50.3], [-3.2, 11.46, 50.27], [1.47, 11.02, 49.03], [-3.95, 8.67, 48.95], [-2.61, 14.08, 48.95], [1.37, 13.08, 48.93], [-0.64, 13.32, 48.76], [3.27, 7.92, 48.78], [-0.2, 15.29, 48.65], [-0.55, 11.23, 48.64], [1.58, 9.05, 48.62], [5.53, 5.21, 48.5], [4.4, 8.8, 47.32], [-5.06, 7.91, 47.26], [2.41, 11.25, 47.23], [-1.17, 9.07, 47.06], [0.62, 8.11, 46.99], [-3.22, 13.54, 46.99], [-5.26, 9.87, 46.92], [-1.37, 11.03, 46.72], [-1.16, 13.12, 46.75], [4.53, 4.71, 46.66], [3.38, 8.28, 45.45], [-0.32, 15.33, 45.33], [1.82, 13.14, 45.31], [1.46, 9.07, 45.3], [1.89, 11.05, 45.18], [5.67, 5.57, 45.18], [-0.12, 11.29, 45.05], [3.85, 10.28, 45.05], [-2.49, 10.25, 45.02], [-0.22, 13.37, 44.9], [-3.2, 7.49, 43.7], [-6.9, 10.69, 43.64], [2.83, 7.47, 43.6], [-1.6, 12.84, 43.43], [-5.13, 8.11, 43.37], [-1.29, 10.83, 43.37], [-1.0, 8.82, 43.3], [-3.38, 5.53, 43.09], [2.26, 11.47, 43.13], [0.61, 14.16, 43.03], [5.3, 5.57, 41.83], [-0.1, 11.41, 41.71], [1.24, 8.65, 41.68], [-2.47, 10.36, 41.68], [3.2, 7.89, 41.55], [-0.58, 13.37, 41.55], [3.63, 9.87, 41.43], [-4.42, 8.51, 41.42], [-2.27, 14.48, 41.4], [1.71, 10.65, 41.28], [0.56, 14.23, 40.07], [-1.22, 10.63, 40.01], [6.25, 5.82, 39.98], [2.67, 11.78, 39.81], [-3.22, 13.54, 39.74], [0.62, 8.11, 39.74], [-1.42, 12.59, 39.68], [-5.21, 8.31, 39.47], [2.68, 7.69, 39.5], [0.69, 10.14, 39.41], [-0.46, 13.71, 38.21], [3.52, 9.89, 38.09], [-2.02, 10.43, 38.06], [-2.38, 14.5, 38.05], [5.73, 5.61, 37.93], [1.83, 11.0, 37.93], [-3.96, 8.58, 37.81], [0.01, 15.71, 37.8], [1.35, 12.96, 37.77], [3.62, 7.94, 37.65], [0.61, 10.19, 36.51], [-3.04, 13.42, 36.39], [-1.01, 12.92, 36.36], [-5.42, 10.14, 36.18], [-1.29, 10.84, 36.14], [-5.12, 8.13, 36.15], [2.87, 11.56, 36.1], [0.44, 8.24, 35.86], [6.1, 6.01, 35.86], [-3.23, 11.45, 35.82], [1.45, 11.03, 34.68], [-4.06, 8.72, 34.27], [-2.54, 14.02, 34.38], [1.33, 13.15, 34.6], [-0.61, 13.33, 34.3], [3.19, 7.87, 34.28], [-0.15, 15.34, 34.08], [-0.55, 11.28, 34.26], [1.54, 9.07, 34.24], [5.56, 5.14, 33.97], [4.35, 8.85, 33.02], [-5.31, 7.92, 32.81], [2.36, 11.4, 32.97], [-1.19, 9.1, 32.84], [0.62, 8.15, 32.63], [-3.55, 5.3, 32.38], [-5.69, 9.89, 31.95], [-1.34, 10.96, 32.32], [-0.39, 12.91, 32.04], [4.8, 4.48, 31.94], [-0.37, 5.72, 52.46], [-4.34, 12.5, 52.6], [5.75, 7.69, 52.47], [-2.28, 6.32, 52.52], [-1.95, 8.34, 52.26], [1.85, 2.82, 52.24], [3.79, 5.91, 52.17], [0.03, 7.6, 52.21], [1.33, 4.7, 52.43], [-3.94, 10.65, 52.03], [0.65, 2.05, 50.9], [-3.04, 5.27, 50.98], [-0.96, 4.78, 50.79], [2.26, 7.42, 50.63], [-1.27, 2.69, 50.6], [2.55, 5.42, 50.7], [2.85, 3.38, 50.56], [-7.2, 10.95, 50.28], [-1.56, 8.77, 50.3], [4.48, 8.74, 50.27], [1.47, 2.87, 49.03], [3.73, 5.96, 48.95], [-2.61, 5.93, 48.95], [1.37, 4.93, 48.93], [-0.64, 5.18, 48.76], [-4.41, 10.64, 48.78], [-0.2, 7.15, 48.65], [-0.55, 3.08, 48.64], [-6.1, 11.76, 48.62], [-2.15, 7.92, 48.5], [-3.28, 11.52, 47.32], [2.62, 5.2, 47.26], [2.41, 3.11, 47.23], [6.51, 6.35, 47.06], [-7.06, 10.83, 46.99], [-3.22, 5.4, 46.99], [2.42, 7.16, 46.92], [-1.37, 2.88, 46.72], [-1.16, 4.97, 46.75], [-3.15, 7.42, 46.66], [-4.3, 11.0, 45.45], [-0.32, 7.18, 45.33], [1.82, 5.0, 45.31], [-6.22, 11.78, 45.3], [1.89, 2.9, 45.18], [-2.01, 8.28, 45.18], [-0.12, 3.14, 45.05], [-3.83, 13.0, 45.05], [5.19, 7.53, 45.02], [-0.22, 5.22, 44.9], [4.48, 4.78, 43.7], [0.78, 7.97, 43.64], [-4.85, 10.19, 43.6], [-1.6, 4.69, 43.43], [2.55, 5.4, 43.37], [-1.29, 2.68, 43.37], [6.68, 6.1, 43.3], [-3.38, 13.68, 43.09], [2.26, 3.32, 43.13], [0.61, 6.01, 43.03], [-2.38, 8.29, 41.83], [-0.1, 3.26, 41.71], [-6.44, 11.37, 41.68], [5.21, 7.65, 41.68], [-4.48, 10.61, 41.55], [-0.58, 5.23, 41.55], [-4.05, 12.59, 41.43], [3.26, 5.8, 41.42], [-2.27, 6.33, 41.4], [1.71, 2.51, 41.28], [0.56, 6.08, 40.07], [-1.22, 2.48, 40.01], [-1.43, 8.54, 39.98], [2.67, 3.64, 39.81], [-3.22, 5.4, 39.74], [-7.06, 10.83, 39.74], [-1.42, 4.44, 39.68], [2.47, 5.59, 39.47], [-5.0, 10.4, 39.5], [0.69, 1.99, 39.41], [-0.46, 5.57, 38.21], [-4.16, 12.61, 38.09], [5.66, 7.71, 38.06], [-2.38, 6.35, 38.05], [-1.95, 8.33, 37.93], [1.83, 2.85, 37.93], [3.72, 5.86, 37.81], [0.01, 7.57, 37.8], [1.35, 4.82, 37.77], [-4.06, 10.65, 37.65], [0.61, 2.05, 36.45], [-3.08, 5.23, 36.38], [-1.03, 4.77, 36.33], [2.22, 7.39, 36.19], [-1.34, 2.64, 36.11], [2.56, 5.4, 36.11], [2.86, 3.39, 36.08], [-7.22, 10.95, 35.84], [-1.66, 8.75, 35.87], [4.43, 8.7, 35.82], [1.44, 2.93, 34.65], [3.76, 5.87, 34.41], [-2.64, 5.9, 34.27], [1.32, 4.97, 34.48], [-0.69, 5.2, 34.38], [-4.35, 10.71, 34.34], [-0.26, 7.14, 34.23], [-0.61, 3.15, 34.16], [-6.08, 11.78, 34.16], [-2.19, 7.94, 34.01], [-3.13, 11.47, 32.96], [2.62, 5.18, 32.72], [2.5, 3.14, 33.02], [6.39, 6.36, 32.64], [-7.1, 11.22, 32.54], [-3.46, 13.38, 32.55], [2.24, 7.07, 32.61], [-1.57, 2.82, 32.4], [-1.62, 4.86, 31.58], [-3.5, 7.41, 31.79]], "largest_force_eV_per_A": 0.065}, "notes_on_the_results": {"warnings": ["Alone, the slab of Si has states deep in its gap, as a face that isn't fully reconstructed does. Its bare levels, the dipole and the work may therefore be far from a real surface's, and so may the line-up where the crystals hardly bond.", "In the slab of Sc₂O₃, the elements' potentials have shifted from the bulk's by amounts that differ by 0.42 eV, and their mean places its edges."]}, "run_times": ["structure search with the learned potential PET-MAD and D3 (396 atoms): 1,161 s on 16 vCPUs (Intel Xeon).", "r²SCAN+rVV10 potentials and edges of a bulk crystal in our DFT code, 2 runs (2 to 40 atoms): 5 to 10 s each on 16 vCPUs (Intel Xeon).", "HSE06 band edges of a bulk crystal in our DFT code (2 atoms): 6 s on 16 vCPUs (Intel Xeon).", "HSE06 band edges of a bulk crystal in our DFT code (40 atoms): 41 s on 60 vCPUs (AMD EPYC).", "r²SCAN+rVV10 relaxation of a slab in our DFT code, 6 runs (156 to 396 atoms): 266 to 3,801 s each on 16 vCPUs (AMD EPYC, Intel Xeon).", "r²SCAN+rVV10 single point of a slab in our DFT code, 5 runs (156 to 396 atoms): 36 to 488 s each on 16 vCPUs (AMD EPYC, Intel Xeon)."]}